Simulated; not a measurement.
{"formula": "Ba2SnTe2Se2", "space_group": "P2_1/m", "property": "orbital make-up of the electronic states", "method": {"name": "r²SCAN+rVV10, with Löwdin's projections of the states", "program": "our DFT code", "known_error": "In our tests on 61 crystals, our DFT code and VASP agreed within 0.05 eV on a centre and 1 point on a share nine times in ten, but another choice of orbitals often changes a share by 10 to 60% of itself, and typically moves a centre by 0.1 eV, or by 0.3 for an early metal's d and 0.7 for a metal's p."}, "notes": ["Our DFT code projects the states on free atoms' orbitals, made orthogonal by Löwdin's method, and our own script averages over energy, so counts and shares are approximate.", "A shell's centre is the mean energy of the middle 80% of its filled states, over all its element's atoms, and its marks are the means around their 10% and 90% points. Its count includes its share of the bonds, so a formally empty shell has one too.", "Energies are from the valence-band top, and states are counted down to −17 eV. A shell may have gaps between its marks, so its centre is a mean and needn't be a level. Weight in a distant band can pull a mark far out, and the centre too.", "The shares of the highest filled and the lowest empty state are means over any states that are degenerate with them. Those within 0.3 eV can differ, since a flatter band nearby can outweigh that state.", "The rest of the states lies in shells that aren't named, such as most elements' outer s, or in no orbital, as between the atoms. Most metals' empty p shells aren't projected on, so their neighbours' counts and shares take in part of that weight.", "The empty d shell of Ba is projected on for the shares, and not for the counts.", "The d shell of Ba is wide enough to take in part of the neighbours' states, so its weight in the filled states can be too high.", "These states are calculated without spin–orbit coupling, which would split Ba 5p, Se 4p, Sn 5p and Te 5p.", "The remaining notes are on the crystal's structure and ground state.", "Without spin–orbit coupling, a narrow gap in r²SCAN+rVV10 of a compound of Sb, Te, Hg or Tl can be too wide as well as too narrow.", "With spin–orbit coupling a gap in r²SCAN+rVV10 is usually too narrow, so it needn't be nearer the real one than the gap without."], "values": {"filled_shells": {"Ba 5p": {"electrons_per_atom": 6.0, "centre_eV": -13.12, "lower_mark_eV": -13.6, "upper_mark_eV": -12.3}, "Sn 5s": {"electrons_per_atom": 1.3, "centre_eV": -8.12, "lower_mark_eV": -13.0, "upper_mark_eV": -6.4}, "Sn 5p": {"electrons_per_atom": 2.3, "centre_eV": null, "lower_mark_eV": null, "upper_mark_eV": -2.5}, "Te 5s": {"electrons_per_atom": 1.8, "centre_eV": -10.38, "lower_mark_eV": -11.0, "upper_mark_eV": -7.4}, "Te 5p": {"electrons_per_atom": 4.9, "centre_eV": -1.64, "lower_mark_eV": -3.9, "upper_mark_eV": -0.7}, "Se 4p": {"electrons_per_atom": 5.0, "centre_eV": -2.22, "lower_mark_eV": -4.3, "upper_mark_eV": -1.0}}, "shares_within_0.3_eV_of_the_valence_band_top_percent": {"Te 5p": 74, "Se 4p": 22, "Ba 5d": 1, "the rest": 2}, "shares_within_0.3_eV_of_the_conduction_band_bottom_percent": {"Te 5p": 33, "Sn 5s": 24, "Ba 5d": 14, "Se 4p": 11, "Sn 5p": 6, "Te 5s": 3, "the rest": 8}, "shares_of_the_highest_filled_state_percent": {"Te 5p": 76, "Se 4p": 22, "the rest": 2}, "shares_of_the_lowest_empty_state_percent": {"Te 5p": 32, "Sn 5s": 23, "Ba 5d": 18, "Se 4p": 9, "Sn 5p": 6, "Te 5s": 2, "the rest": 9}}, "structure": {"cell": {"a": 7.681, "b": 7.309, "c": 9.209, "beta": 107.44}, "sites": [["Ba", "2e", 0.2125, 0.25, 0.0498], ["Ba", "2e", 0.226, 0.25, 0.5604], ["Sn", "2e", 0.7702, 0.25, 0.6898], ["Te", "2e", 0.5894, 0.25, 0.3868], ["Te", "2e", 0.6021, 0.25, 0.9112], ["Se", "4f", 0.0012, 0.0105, 0.2528]], "relaxed_in": "r²SCAN+rVV10", "starting_structure": "a guess, made by putting other elements into another crystal's structure, and relaxing or resizing it with learned potentials"}, "ground_state": {"method": "r²SCAN+rVV10", "program": "our DFT code", "energy_above_hull_meV_per_atom": 0, "magnetic_order": "none"}, "notes_on_the_results": {"notes": ["Part of Sn 5p lies far down, among the s bands, which pull its lower mark down to −11.9 eV, and can pull its centre too, which comes out at −4.91 eV, so neither is given as a value.", "The highest energy at which Ba 5p holds most of the states is −12.46 eV, with no empty range between that and the next filled states."]}, "run_times": {"this_property": ["Our DFT code, r²SCAN+rVV10 single point with density of states, 2 runs (14 atoms, 48 k-points, 448-point k-mesh for the density of states): 60 to 67 s each on 16 vCPUs (AMD EPYC).", "Of these, the runs added for the analysis of the shells (methods run: r²SCAN+rVV10) used 18 vCPU-minutes.", "Of these, the runs added for the analysis of the band edges (methods run: r²SCAN+rVV10) used 16 vCPU-minutes.", "A calculation may also rest on runs that weren't added for it."]}}